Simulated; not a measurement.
{"series": "Single impacts of He on bare W(100), along the normal, aimed at point 2 of an evenly scattered sequence", "what_changes": "the impact's energy", "about": "These values are gathered from the members' own records, and the series may have further members that aren't given here. A pair of members is compared in the methods that have both. The methods disagree on it if two put it in opposite orders, each by more than any stated margin, and it's otherwise too close to tell if one is within that margin. Signs are counted likewise. A percentage is null where the mean size is within the margin. Agreement between methods doesn't show that they're right.", "quantities": [{"quantity": "the share of its energy that the projectile takes away, in %", "methods_and_checks": ["Each value is from one trajectory of a neutral atom into a slab at rest, by Born–Oppenheimer dynamics in VASP in the functional that is named. In r²SCAN this method passed our check against measured scattering and trapping of noble gases on Pt and W, which doesn't test damage or sputtering. The periodic cells are small, which can change what leaves and the damage. Such cells were tested against much larger ones with Ar, on a learned potential. Where either cell lost an atom off its top, both lost as many in about 70%. The counts of broken bonds differed by 28% of their mean. Bonds are judged by distance."], "members": [{"member": "8 eV", "note": "In r²SCAN: The He is reflected, and keeps 7.12 eV (89.0% of its energy). Nothing else leaves within 113 fs. No bond is left broken or new.", "r²SCAN": 89.0}, {"member": "15 eV", "note": "In r²SCAN: The He is reflected, and keeps 13.49 eV (89.9% of its energy). Nothing else leaves within 99 fs. No bond is left broken or new.", "r²SCAN": 89.9}, {"member": "25 eV", "note": "In r²SCAN: The He is reflected, and keeps 22.43 eV (89.7% of its energy). Nothing else leaves within 94 fs. No bond is left broken or new.", "r²SCAN": 89.7}]}, {"quantity": "the projectile's greatest depth beneath the host's highest atom, in Å", "methods_and_checks": ["Each value is from one trajectory of a neutral atom into a slab at rest, by Born–Oppenheimer dynamics in VASP in the functional that is named. In r²SCAN this method passed our check against measured scattering and trapping of noble gases on Pt and W, which doesn't test damage or sputtering."], "members": [{"member": "8 eV", "r²SCAN": 0.28}, {"member": "15 eV", "r²SCAN": 0.47}, {"member": "25 eV", "r²SCAN": 0.59}]}, {"quantity": "the greatest kinetic energy of any of the slab's atoms, in eV", "methods_and_checks": ["Each value is from one trajectory of a neutral atom into a slab at rest, by Born–Oppenheimer dynamics in VASP in the functional that is named. In r²SCAN this method passed our check against measured scattering and trapping of noble gases on Pt and W, which doesn't test damage or sputtering."], "members": [{"member": "8 eV", "r²SCAN": 0.39}, {"member": "15 eV", "r²SCAN": 0.87}, {"member": "25 eV", "r²SCAN": 1.51}]}, {"quantity": "the potential energy at the step with the greatest force on the projectile, in eV", "methods_and_checks": ["Single points in VASP on structures from one r²SCAN trajectory for each member, counted from the slab at rest and the projectile far away. All the methods share those structures, and what an impact leaves is partly chance, so their agreement doesn't make a jump between members a trend. No such energy has been checked against a measurement."], "members": [{"member": "8 eV", "r²SCAN": 7.15, "r²SCAN+rVV10": 7.09, "PBEsol": 6.75, "RPBE": 7.55}, {"member": "15 eV", "r²SCAN": 13.19, "r²SCAN+rVV10": 13.14, "PBEsol": 12.69, "RPBE": 13.59}, {"member": "25 eV", "r²SCAN": 21.66, "r²SCAN+rVV10": 21.61, "PBEsol": 21.1, "RPBE": 22.08}], "agreement": {"margin": 0.2, "all methods": {"on_each_member's_sign": {"agree": 3, "disagree": 0}, "on_each_pair's_order": {"agree": 3, "disagree": 0}}, "r²SCAN+rVV10 against r²SCAN": {"on_each_member's_sign": {"agree": 3, "disagree": 0}, "on_each_pair's_order": {"agree": 3, "disagree": 0}, "mean_difference": -0.0533, "mean_absolute_difference_as_percent_of_the_mean_size": 0.4, "mean_absolute_difference_in_changes_between_members_as_percent_of_their_mean_size": 0.1}, "PBEsol against r²SCAN": {"on_each_member's_sign": {"agree": 3, "disagree": 0}, "on_each_pair's_order": {"agree": 3, "disagree": 0}, "mean_difference": -0.487, "mean_absolute_difference_as_percent_of_the_mean_size": 3.5, "mean_absolute_difference_in_changes_between_members_as_percent_of_their_mean_size": 1.1}, "RPBE against r²SCAN": {"on_each_member's_sign": {"agree": 3, "disagree": 0}, "on_each_pair's_order": {"agree": 3, "disagree": 0}, "mean_difference": 0.407, "mean_absolute_difference_as_percent_of_the_mean_size": 2.9, "mean_absolute_difference_in_changes_between_members_as_percent_of_their_mean_size": 0.1}}}]}